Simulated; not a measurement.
{"formula": "Ba2Zr3O8", "space_group": "C2/m", "property": "orbital make-up of the electronic states", "method": {"name": "r²SCAN, with Löwdin's projections of the states", "program": "our DFT code", "known_error": "In our tests on 61 crystals, our DFT code and VASP agreed within 0.05 eV on a centre and 1 point on a share nine times in ten, but another choice of orbitals often changes a share by 10 to 60% of itself, and typically moves a centre by 0.1 eV, or by 0.3 for an early metal's d and 0.7 for a metal's p."}, "notes": ["Our DFT code projects the states on free atoms' orbitals, made orthogonal by Löwdin's method, and our own script averages over energy, so counts and shares are approximate.", "A shell's centre is the mean energy of the middle 80% of its filled states, over all its element's atoms, and its marks are the means around their 10% and 90% points. Its count includes its share of the bonds, so a formally empty shell has one too.", "What a shell has below the lowest energy that is counted, as in the 2s bands of N, O and F, is left out, so its count can be short.", "Energies are from the valence-band top, and states are counted down to −12 eV, or −17 for Ba 5p. A shell may have gaps between its marks, so its centre is a mean and needn't be a level. Weight in a distant band can pull a mark far out, and the centre too.", "The shares of the highest filled and the lowest empty state are means over any states that are degenerate with them. Those within 0.3 eV can differ, since a flatter band nearby can outweigh that state.", "The rest of the states lies in shells that aren't named, such as most elements' outer s, or in no orbital, as between the atoms. Most metals' empty p shells aren't projected on, so their neighbours' counts and shares take in part of that weight.", "The empty d shell of Ba is projected on for the shares, and not for the counts.", "The d shell of Ba is wide enough to take in part of the neighbours' states, so its weight in the filled states can be too high.", "These states are calculated without spin–orbit coupling, which would split Ba 5p.", "The remaining notes are on the crystal's structure and ground state.", "The gap in r²SCAN is typically 20 to 30% too narrow, by our tests."], "structure": {"cell": {"a": 12.541, "b": 6.629, "c": 5.563, "beta": 110.55}, "sites": [["Ba", "4i", 0.2814, 0, 0.8352], ["Zr", "2a", 0, 0, 0], ["Zr", "4h", 0, 0.2618, 0.5], ["O", "4i", 0.0912, 0, 0.4027], ["O", "4i", 0.3992, 0, 0.5273], ["O", "8j", 0.0957, 0.2146, 0.8858]], "relaxed_in": "r²SCAN", "starting_structure": "a guess, made by putting other elements into a known structure and scaling its cell"}, "values": {"filled_shells": {"Ba 5p": {"electrons_per_atom": 5.9, "centre_eV": -10.03, "lower_mark_eV": -10.2, "upper_mark_eV": -8.9}, "Zr 4d": {"electrons_per_atom": 1.8, "centre_eV": -2.51, "lower_mark_eV": -3.3, "upper_mark_eV": -1.3}, "O 2p": {"electrons_per_atom": 5.0, "centre_eV": -1.55, "lower_mark_eV": -3.0, "upper_mark_eV": -0.3}}, "shares_within_0.3_eV_of_the_valence_band_top_percent": {"O 2p": 93, "Ba 5d": 2, "Zr 4d": 1, "the rest": 4}, "shares_within_0.3_eV_of_the_conduction_band_bottom_percent": {"Zr 4d": 74, "O 2p": 12, "Ba 5d": 7, "the rest": 6}, "shares_of_the_highest_filled_state_percent": {"O 2p": 93, "Ba 5d": 1, "Zr 4d": 1, "the rest": 5}, "shares_of_the_lowest_empty_state_percent": {"Zr 4d": 75, "O 2p": 12, "Ba 5d": 10, "the rest": 3}}, "ground_state": {"method": "r²SCAN", "program": "our DFT code", "energy_above_hull_meV_per_atom": 91, "magnetic_order": "none"}, "notes_on_the_results": {"notes": ["The highest energy at which Ba 5p holds most of the states is −9.67 eV, and the next band begins 5.95 eV above that."]}, "run_times": {"this_property": ["Our DFT code, r²SCAN single point with density of states, 2 runs (13 atoms, 5×5×5 k-mesh, 1,100-point k-mesh for the density of states): 17 to 28 s each on 16 vCPUs (AMD EPYC).", "Of these, the runs added for the analysis of the shells (methods run: r²SCAN) used 4.5 vCPU-minutes.", "Of these, the runs added for the analysis of the band edges (methods run: r²SCAN) used 7.5 vCPU-minutes.", "A calculation may also rest on runs that weren't added for it."]}}